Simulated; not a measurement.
{"what": "One Ar atom of 50 eV hits bare TiN(100), at 75° from the normal, as an ion from a plasma would", "aimed_at": "point 1 of an evenly scattered sequence, travelling at 198° from the x axis", "series": "Other records change one of the energy, the projectile, the angle, the aim and the surface.", "method": "Born–Oppenheimer dynamics on r²SCAN forces from plane-wave PAW DFT in VASP, at a cutoff of 400 eV, with the PAW files Ti_sv_GW, N_GW_new and Ar_GW, the Γ point, Gaussian smearing of 0.2 eV and no dipole correction. Our script moved the atoms by velocity Verlet, with a varying time step. The slab was relaxed in r²SCAN, to forces of 0.03 eV/Å, and starts at rest, with no thermal or zero-point motion. The Ar arrives as a neutral atom with 50 eV far from the surface, and stands for an ion that has been neutralised on its way in. The atoms at the slab's back are on weak springs, with friction and a mass of at least 16 daltons, so that they take up the shock as a deep solid would. Atoms over 5.3 Å to the side of the first contact have a weaker friction, which takes up what would have spread sideways, unless the projectile has touched them or they're off their sites. Spin-polarised states are tried as atoms come loose, but only for H and for those with two or more unpaired electrons when free, and not always for fast ones, which can be taken out from 1 Å beyond a bond's length. If a trial's state is lower, and the atom or group that gains the moment is loose, that gets the difference back as motion, having been pulled back by too high a state. Otherwise the difference is lost. Whatever comes clear of the slab is taken out of the cell, and its energy is corrected for the rest of its way by calculating it and the slab apart. The run ends 60 fs after the last atom had 1 eV or was on its way out, or at a limit of time or steps. It goes on for up to 510 fs after the hardest collision while a halogen, or a projectile heavier than He, is driven in and most of the energy is potential, since it may then rebound. If a bond has changed, an atom other than H is over 2 Å from its place, or the slab has gained or lost an atom, it's then relaxed with its back held, which is a sudden quench.", "surface": "The slab was cut from the bulk crystal, with 4 atomic layers. The lowest 2 are held at the bulk's places. For this impact it was repeated sideways, to 2.5 times the area and thickened by 2.1 Å of its crystal. The cell is Ti₁₀₀N₁₀₀, over 178 Å², and 8.5 Å thick. Here only 40 atoms count as its back, and the rest are free.", "known_errors": "This is one trajectory, and no yield or mean. The first collision changes smoothly with the aim and the energy, but what leaves and what damage stays can change wholly with a shift of a few tenths of an Å, as a real surface's vibrations would bring. The surface is undamaged, where one under a plasma is soon disordered. The electrons stay in their ground state, so an ion's neutralisation energy and any heating of the electrons are left out. The usual cells' sizes and frictions were tested with the learned potential NEP89 and a ZBL repulsion, on 780 impacts of Ar at 25 to 75 eV on 13 surfaces, against cells of about 800 to 1,500 atoms, which for the amorphous ones were wider but no deeper. The projectile's fate was the same in 97%, and the energy that it kept differed by a mean 0.4% of the impact's. Where either cell lost an atom off its top, both lost as many in about 70%. The counts of broken bonds differed by 28% of their mean. This sort of impact hasn't been checked against measurements.", "depths": "Depths count down from the host's top, which is the highest atom of its own elements in the slab at rest, outside any loose molecule, and are negative above that. Bonds are judged by distance.", "first_atoms_near_the_line_of_flight_in_r²SCAN": [{"atom": "N", "depth_Å": 0.0, "off_the_line_by_Å": 1.63, "bonded_to": "5 Ti", "its_shortest_bond_Å": 2.12, "Bader_charge_e": -1.77}, {"atom": "Ti", "depth_Å": 0.18, "off_the_line_by_Å": 1.45, "bonded_to": "5 N", "its_shortest_bond_Å": 1.99, "Bader_charge_e": 1.83}, {"atom": "N", "depth_Å": 0.0, "off_the_line_by_Å": 1.63, "bonded_to": "5 Ti", "its_shortest_bond_Å": 2.12, "Bader_charge_e": -1.77}, {"atom": "N", "depth_Å": 0.0, "off_the_line_by_Å": 1.45, "bonded_to": "5 Ti", "its_shortest_bond_Å": 2.12, "Bader_charge_e": -1.77}], "outcome_in_r²SCAN": "The Ar is reflected, and keeps 45.44 eV (90.9% of its energy). Nothing else leaves within 213 fs. No bond is left broken or new.", "the_trajectory_in_r²SCAN": {"fs": 213, "steps": 202, "the_projectile's_greatest_depth_Å": -1.76, "its_closest_approaches_Å": {"N": 1.98, "Ti": 2.09}, "what_came_clear": [{"what": "Ar", "through": "the top", "clear_after_fs": 153, "kinetic_energy_far_away_eV": 45.44, "degrees_from_the_normal": 76, "turned_by_degrees": 29, "cost_of_the_rest_of_its_way_when_taken_out_eV": 0.02}], "greatest_kinetic_energy_of_one_of_the_slab's_atoms_eV": {"Ti": {"in_the_trajectory": 0.63, "from_a_head-on_collision_of_two_free_atoms": 49.59}, "N": {"in_the_trajectory": 1.58, "from_a_head-on_collision_of_two_free_atoms": 38.44}}, "where_the_energy_is_at_the_end_eV": {"the_motion_of_all_that_left": 45.44, "the_motion_of_all_that_stayed": 1.81, "potential_energy": 1.46, "taken_up_by_friction": 1.04, "lost_by_the_total's_error": 0.24}, "some_steps": {"columns": ["fs", "the projectile's depth, Å", "its kinetic energy, eV", "its nearest atom, Å", "the slab's kinetic energy, eV", "the potential energy, eV"], "rows": [[0.8, -4.1, 50.02, "Ti 4.33", 0.0, -0.02], [5.0, -3.93, 49.98, "Ti 4.16", 0.0, -0.03], [9.2, -3.76, 49.91, "N 3.91", 0.0, -0.04], [13.4, -3.6, 49.9, "N 3.62", 0.0, -0.04], [17.6, -3.43, 49.83, "N 3.43", 0.0, -0.03], [21.8, -3.26, 49.78, "N 3.36", 0.0, -0.03], [26.0, -3.09, 49.78, "Ti 3.39", 0.0, -0.03], [30.2, -2.92, 49.72, "Ti 3.18", 0.0, -0.01], [59.7, -1.87, 45.66, "N 1.98", 0.58, 3.47], [60.5, -1.86, 45.38, "N 1.98", 0.75, 3.57], [86.1, -1.93, 44.54, "N 2.42", 2.91, 2.25], [121.4, -3.05, 45.51, "Ti 3.32", 1.66, 2.32], [152.0, -4.15, 45.46, "N 4.42", 1.61, 2.17], [193.5, null, null, null, 1.23, 2.21]]}}, "the_hardest_collision": {"about": "The step with the greatest force on the projectile, before anything had left. Its potential energy counts from the slab at rest and the projectile far away, and is a single point in each method on r²SCAN's structures. ", "fs": 60.5, "depth_Å": -1.86, "nearest_atom": "N", "distance_Å": 1.98, "r²SCAN_force_eV_per_Å": 10.0, "the_projectile's_kinetic_energy_eV": 45.38, "potential_energy_eV": {"r²SCAN": 3.57, "r²SCAN+rVV10": 3.4, "PBEsol": 3.24, "RPBE": 3.94}, "the_methods'_spread": "0.70 eV, which is 1% of the impact's energy"}, "starting_structure": {"about": "36 atoms at and beneath the first contact, relaxed in r²SCAN. All places are in Cartesian Å, with x and y from the aim, and z from the host's top. The line of flight crosses x = y = 0 at z = 1.98.", "cell": [[12.673, 4.224, 0.0], [-4.224, 12.673, 0.0], [0.0, 0.0, 22.5]], "atoms": ["N 3.19 -0.31 0.00", "N 1.08 1.80 0.00", "N 5.30 1.80 0.00", "N 3.19 3.91 0.00", "N 1.08 -2.43 0.00", "N 5.30 -2.43 0.00", "N -1.04 -0.31 0.00", "N 7.41 -0.31 0.00", "Ti 3.19 1.80 -0.18", "Ti 1.08 -0.31 -0.18", "Ti 5.30 -0.31 -0.18", "Ti 3.19 -2.43 -0.18", "Ti 1.08 3.91 -0.18", "Ti 5.30 3.91 -0.18", "Ti -1.04 1.80 -0.18", "Ti 7.41 1.80 -0.18", "N 3.19 1.80 -2.16", "N 1.08 -0.31 -2.16", "N 5.30 -0.31 -2.16", "N 3.19 -2.43 -2.16", "N 1.08 3.91 -2.16", "N 5.30 3.91 -2.16", "N -1.04 1.80 -2.16", "N 7.41 1.80 -2.16", "Ti 3.19 -0.31 -2.18", "Ti 1.08 1.80 -2.18", "Ti 5.30 1.80 -2.18", "Ti 3.19 3.91 -2.18", "Ti 1.08 -2.43 -2.18", "Ti 5.30 -2.43 -2.18", "Ti -1.04 -0.31 -2.18", "Ti 3.19 1.80 -4.26", "Ti 1.08 -0.31 -4.26", "N 3.19 -0.31 -4.28", "N 1.08 1.80 -4.28", "N 5.30 1.80 -4.28"]}, "run_times": ["r²SCAN relaxation in VASP, 2 runs (200 atoms): 3,911 to 8,617 s each on 32 vCPUs (AMD EPYC).", "single points of a free atom or molecule in VASP, in several spin states (r²SCAN) (1 atoms): 32 s on 16 vCPUs (AMD EPYC).", "a leg of a r²SCAN trajectory in VASP, 5 runs (201 atoms): 2,755 to 12,407 s each on 32 vCPUs (AMD EPYC, Intel Xeon).", "single points in VASP (r²SCAN, r²SCAN+rVV10, PBEsol, RPBE), 2 runs (200 to 201 atoms): 2,094 to 2,329 s each on 32 vCPUs (AMD EPYC, Intel Xeon).", "single points of a free atom or molecule in VASP, in several spin states (r²SCAN, r²SCAN+rVV10, PBEsol, RPBE) (1 atoms): 54 s on 16 vCPUs (AMD EPYC).", "r²SCAN single point in VASP, with Bader's charges by critic2 (200 atoms): 1,158 s on 32 vCPUs (AMD EPYC)."]}